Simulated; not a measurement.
{"series": "Single impacts of an atom at 50 eV on bare Si(100), with buckled dimers (p(2×2)), along the normal, aimed at a point 0.1 Å from the highest Si atom", "what_changes": "the projectile", "about": "These values are gathered from the members' own records, and the series may have further members that aren't given here. A pair of members is compared in the methods that have both. The methods disagree on it if two put it in opposite orders, each by more than any stated margin, and it's otherwise too close to tell if one is within that margin. Signs are counted likewise. A percentage is null where the mean size is within the margin. Agreement between methods doesn't show that they're right.", "quantities": [{"quantity": "the share of its energy that the projectile takes away, in %", "methods_and_checks": ["Each value is from one trajectory of a neutral atom into a slab at rest, by Born–Oppenheimer dynamics in VASP in the functional that is named. It hasn't been checked against measurements. The periodic cells are small, which can change what leaves and the damage. Such cells were tested against much larger ones with Ar, on a learned potential. Where either cell lost an atom off its top, both lost as many in about 70%. The counts of broken bonds differed by 28% of their mean. Bonds are judged by distance."], "members": [{"member": "Ne", "note": "In r²SCAN: The Ne is reflected, and keeps 2.17 eV (4.3% of its energy). Nothing else leaves within 525 fs. Once relaxed, atoms of the slab that have moved by over 1 Å: 11 Si (the deepest began 6.9 Å beneath the host's top), of which 2 took a like atom's place. The furthest move is 4.57 Å. Bonds between its remaining atoms that are broken: 14 Si–Si. New ones: 21 Si–Si (2.30 to 2.69 Å). Its own record lists a doubt.", "r²SCAN": 4.3}, {"member": "Ar", "note": "In r²SCAN: The Ar is reflected, and keeps 1.15 eV (2.3% of its energy). Nothing else leaves within 529 fs. Once relaxed, atoms of the slab that have moved by over 1 Å: 4 Si (the deepest began 5.5 Å beneath the host's top), of which 2 took a like atom's place. The furthest move is 4.53 Å. Bonds between its remaining atoms that are broken: 11 Si–Si. New ones: 17 Si–Si (2.32 to 2.76 Å). Its own record lists a doubt.", "r²SCAN": 2.3}, {"member": "Kr", "note": "In r²SCAN: The Kr is still trapped at the end, and once relaxed lies 3.9 Å beneath the host's top, 2.75 Å from the nearest Si. Nothing leaves within 539 fs. Once relaxed, atoms of the slab that have moved by over 1 Å: 7 Si (the deepest began 5.5 Å beneath the host's top), of which 1 took a like atom's place. The furthest move is 6.28 Å. Bonds between its remaining atoms that are broken: 11 Si–Si. New ones: 20 Si–Si (2.34 to 2.77 Å). Its own record lists a doubt.", "r²SCAN": 0.0}, {"member": "Xe", "note": "In r²SCAN: The Xe is still trapped at the end, and once relaxed lies 4.4 Å beneath the host's top, 3.01 Å from the nearest Si. Nothing leaves within 546 fs. Once relaxed, atoms of the slab that have moved by over 1 Å: 7 Si (the deepest began 8.2 Å beneath the host's top). The furthest move is 7.20 Å. Bonds between its remaining atoms that are broken: 15 Si–Si. New ones: 26 Si–Si (2.25 to 2.74 Å). Its own record lists a doubt.", "r²SCAN": 0.0}]}, {"quantity": "the projectile's greatest depth beneath the host's highest atom, in Å", "methods_and_checks": ["Each value is from one trajectory of a neutral atom into a slab at rest, by Born–Oppenheimer dynamics in VASP in the functional that is named. It hasn't been checked against measurements."], "members": [{"member": "Ne", "note": "Its own record lists a doubt.", "r²SCAN": -0.7}, {"member": "Ar", "note": "Its own record lists a doubt.", "r²SCAN": 0.54}, {"member": "Kr", "note": "Its own record lists a doubt.", "r²SCAN": 4.4}, {"member": "Xe", "note": "Its own record lists a doubt.", "r²SCAN": 5.56}]}, {"quantity": "the greatest kinetic energy of any of the slab's atoms, in eV", "methods_and_checks": ["Each value is from one trajectory of a neutral atom into a slab at rest, by Born–Oppenheimer dynamics in VASP in the functional that is named. It hasn't been checked against measurements."], "members": [{"member": "Ne", "note": "Its own record lists a doubt.", "r²SCAN": 43.48}, {"member": "Ar", "note": "Its own record lists a doubt.", "r²SCAN": 42.29}, {"member": "Kr", "note": "Its own record lists a doubt.", "r²SCAN": 30.85}, {"member": "Xe", "note": "Its own record lists a doubt.", "r²SCAN": 22.61}]}, {"quantity": "the potential energy at the step with the greatest force on the projectile, in eV", "methods_and_checks": ["Single points in VASP on structures from one r²SCAN trajectory for each member, counted from the slab at rest and the projectile far away. All the methods share those structures, and what an impact leaves is partly chance, so their agreement doesn't make a jump between members a trend. No such energy has been checked against a measurement."], "members": [{"member": "Ne", "note": "Its own record lists a doubt.", "r²SCAN": 27.76, "r²SCAN+rVV10": 27.67, "PBEsol": 27.65, "RPBE": 28.89}, {"member": "Ar", "note": "Its own record lists a doubt.", "r²SCAN": 20.04, "r²SCAN+rVV10": 19.91, "PBEsol": 19.45, "RPBE": 20.61}, {"member": "Kr", "note": "Its own record lists a doubt.", "r²SCAN": 11.97, "r²SCAN+rVV10": 11.82, "PBEsol": 11.39, "RPBE": 12.52}, {"member": "Xe", "note": "Its own record lists a doubt.", "r²SCAN": 8.47, "r²SCAN+rVV10": 8.27, "PBEsol": 7.83, "RPBE": 8.89, "HSE06": 8.55}], "agreement": {"margin": 0.2, "all methods": {"on_each_member's_sign": {"agree": 4, "disagree": 0}, "on_each_pair's_order": {"agree": 6, "disagree": 0}}, "r²SCAN+rVV10 against r²SCAN": {"on_each_member's_sign": {"agree": 4, "disagree": 0}, "on_each_pair's_order": {"agree": 6, "disagree": 0}, "mean_difference": -0.143, "mean_absolute_difference_as_percent_of_the_mean_size": 0.8, "mean_absolute_difference_in_changes_between_members_as_percent_of_their_mean_size": 0.5}, "PBEsol against r²SCAN": {"on_each_member's_sign": {"agree": 4, "disagree": 0}, "on_each_pair's_order": {"agree": 6, "disagree": 0}, "mean_difference": -0.48, "mean_absolute_difference_as_percent_of_the_mean_size": 2.8, "mean_absolute_difference_in_changes_between_members_as_percent_of_their_mean_size": 2.4}, "RPBE against r²SCAN": {"on_each_member's_sign": {"agree": 4, "disagree": 0}, "on_each_pair's_order": {"agree": 6, "disagree": 0}, "mean_difference": 0.667, "mean_absolute_difference_as_percent_of_the_mean_size": 3.9, "mean_absolute_difference_in_changes_between_members_as_percent_of_their_mean_size": 3.3}}}, {"quantity": "the lasting energy of the relaxed slab and of all that left it, in eV", "methods_and_checks": ["Single points in VASP on structures from one r²SCAN trajectory for each member, counted from the slab at rest and the projectile far away. All the methods share those structures, and what an impact leaves is partly chance, so their agreement doesn't make a jump between members a trend. No such energy has been checked against a measurement. The periodic cells are small, which can change what leaves and the damage. Such cells were tested against much larger ones with Ar, on a learned potential. Where either cell lost an atom off its top, both lost as many in about 70%. The counts of broken bonds differed by 28% of their mean. Bonds are judged by distance."], "members": [{"member": "Ne", "note": "One k-point couples the damage to its periodic images, so each method's value includes +1.31 eV, by which a shifted 2×2 mesh changes r²SCAN's on the same structures. Its own record lists a doubt.", "r²SCAN": 9.6, "r²SCAN+rVV10": 9.46, "PBEsol": 7.59, "RPBE": 8.67}, {"member": "Ar", "note": "One k-point couples the damage to its periodic images, so each method's value includes +1.23 eV, by which a shifted 2×2 mesh changes r²SCAN's on the same structures. Its own record lists a doubt.", "r²SCAN": 6.51, "r²SCAN+rVV10": 6.37, "PBEsol": 4.74, "RPBE": 5.97}, {"member": "Kr", "note": "One k-point couples the damage to its periodic images, so each method's value includes +1.45 eV, by which a shifted 2×2 mesh changes r²SCAN's on the same structures. Its own record lists a doubt.", "r²SCAN": 12.81, "r²SCAN+rVV10": 12.49, "PBEsol": 10.03, "RPBE": 11.91}, {"member": "Xe", "note": "One k-point couples the damage to its periodic images, so each method's value includes +1.74 eV, by which a shifted 2×2 mesh changes r²SCAN's on the same structures. Its own record lists a doubt.", "r²SCAN": 15.74, "r²SCAN+rVV10": 15.25, "PBEsol": 12.21, "RPBE": 14.73}], "agreement": {"margin": 0.3, "all methods": {"on_each_member's_sign": {"agree": 4, "disagree": 0}, "on_each_pair's_order": {"agree": 6, "disagree": 0}}, "r²SCAN+rVV10 against r²SCAN": {"on_each_member's_sign": {"agree": 4, "disagree": 0}, "on_each_pair's_order": {"agree": 6, "disagree": 0}, "mean_difference": -0.272, "mean_absolute_difference_as_percent_of_the_mean_size": 2.4, "mean_absolute_difference_in_changes_between_members_as_percent_of_their_mean_size": 4.0}, "PBEsol against r²SCAN": {"on_each_member's_sign": {"agree": 4, "disagree": 0}, "on_each_pair's_order": {"agree": 6, "disagree": 0}, "mean_difference": -2.52, "mean_absolute_difference_as_percent_of_the_mean_size": 22.6, "mean_absolute_difference_in_changes_between_members_as_percent_of_their_mean_size": 19.6}, "RPBE against r²SCAN": {"on_each_member's_sign": {"agree": 4, "disagree": 0}, "on_each_pair's_order": {"agree": 6, "disagree": 0}, "mean_difference": -0.845, "mean_absolute_difference_as_percent_of_the_mean_size": 7.6, "mean_absolute_difference_in_changes_between_members_as_percent_of_their_mean_size": 4.7}}}]}